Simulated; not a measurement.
{"material": "F-43m AlAs(110) on Fd-3m MgAl₂O₄(110)", "family": "junctions of semiconductors and insulators", "design": {"substrate": "MgAl2O4", "film": "AlAs", "fit": 1}, "method": "One abrupt interface between two stoichiometric slabs in vacuum, at 0 K, with the film strained to the substrate. Indices are on the axes of each space group's standard setting. Each crystal was relaxed beforehand in r²SCAN+rVV10 in VASP. The learned potential PET-MAD ranked its faces and endings, and with D3 chose the arrangement, and but for magnetic metals and some other magnets set the film's thinning and inner displacements and each slab's far face, which DFT holds as they are. r²SCAN+rVV10 in our DFT code (PAW, 480 eV, dipole correction) relaxed up to 6 Å on each side of the interface, and the same atoms of each slab alone, for up to three pairs of endings. The values are those of the pair with the highest work of separation less the cost of its two cuts, which is the potential's less what the bare slabs gain in DFT. Band edges are those of the unstrained bulk crystals in HSE06, plus any spin–orbit shift from r²SCAN in VASP, lined up by the atoms' potentials in each slab's middle, and followed to the interface along any field there.", "check_against_measurements": {"summary": "The valence offsets were compared with published measurements on 103 pairs, whatever face was measured, and the conduction offsets on 40, many of them derived from measured gaps. They were 0.91 and 0.93 eV off (root mean square). Half of the valence offsets were within 0.38 eV, but 19 missed by over 1 eV, and the worst by 3.9 eV. Sorted afterwards, those with a face that is said to be made neutral by a partly filled plane, or with a warning of a field, did no better than predicting no change, and those with a gap of over 6 eV were about 1.2 eV off. The work and the dipole are unchecked. About a fifth of the library was added after this comparison: most of its magnets, ordered alloys and semimetals, every crystal of over 24 atoms, and those with Pr, Nd or a noble gas.", "properties": {"valence offset": {"bar": "missed, with a mean error in a change of 0.92 eV, against a bar of 0.35 and 1.76 for predicting no change", "least_change_taken_as_resolved": "0.95 eV"}, "conduction offset": {"bar": "missed, with a mean error in a change of 0.70 eV, against a bar of 0.35 and 1.42 for predicting no change", "least_change_taken_as_resolved": "0.95 eV"}}}, "known_limit": "Our DFT code often warns that a k-mesh, which is shifted off Γ, lacks the crystal's symmetry. For 107 bulk crystals with that warning, the HSE06 gaps were within 0.1 eV of VASP's. Its effect on the slabs is untested.", "warnings": ["Nothing tests how far the two crystals would react in time, or whether this interface could be grown. Other faces, endings or oxygen contents can give very different values."], "caution": "Some of these results are doubtful; see the notes after them.", "substrate": {"formula": "MgAl2O4", "space_group": "Fd-3m", "lattice_lengths_A": [8.062, 8.062, 8.062], "face": "(110)", "cells_in_the_ending": 1, "outer_planes_before_relaxing": "AlO, O at 0.3 Å, Mg₂Al₂O₄ at 1.6 Å, Al₂O₂ at 2.9 Å (the cut goes through a plane of Al₂O₂, and leaves it partly filled, with AlO)", "on_the_relaxed_bare_face": "each element's outermost atom lies at a depth of 0.0 Å for O, 0.3 Å for Al and 1.2 Å for Mg", "hse06_gap_eV": 7.27, "r2scan_rvv10_gap_without_spin_orbit_coupling_eV": 6.22, "spin_orbit_coupling_included": false, "bare_ionisation_energy_eV": 8.0, "bare_electron_affinity_eV": 0.73}, "film": {"formula": "AlAs", "space_group": "F-43m", "lattice_lengths_A": [5.667, 5.667, 5.667], "face": "(110)", "cells_in_the_ending": 1, "outer_planes_before_relaxing": "AlAs, AlAs at 2.0 Å", "on_the_relaxed_bare_face": "each element's outermost atom lies at a depth of 0.0 Å for As and 0.7 Å for Al", "note": "The lattice lengths are the unstrained crystal's, and the bare levels the strained film's.", "hse06_gap_eV": 1.98, "r2scan_rvv10_gap_without_spin_orbit_coupling_eV": 1.76, "spin_orbit_coupling_included": true, "bare_ionisation_energy_eV": 5.79, "bare_electron_affinity_eV": 3.81}, "fit": "2 cells of AlAs(110) on 1 of MgAl₂O₄(110), with [001] along [1-10], in 46.0 Å² and 134 atoms; the film is strained by +0.6% and +0.6% in the plane and −0.3% along its normal", "values": {"valence_offset_eV": 3.8, "conduction_offset_eV": -1.49, "work_of_separation_J_per_m2": 1.59, "shortest_distance_across_A": 1.81, "interface_dipole_eV": 1.59, "alignment": "straddling (type I), with the lower conduction edge in AlAs and the higher valence edge in AlAs"}, "standard_errors": {}, "definitions": {"valence_offset_eV": "The film's valence edge less the substrate's.", "conduction_offset_eV": "The film's conduction edge less the substrate's.", "work_of_separation_J_per_m2": "The energy to part the interface into two relaxed slabs, with the film still strained.", "shortest_distance_across_A": "The shortest distance between an atom of the substrate and one of the film.", "interface_dipole_eV": "How far joining raises the film's levels against the substrate's, from where a common vacuum level puts them."}, "search": ["the learned potential PET-MAD, with D3's dispersion, relaxed 32 placings, and has a work of separation of 1.55 J/m² for this one", "MgAl₂O₄ ends, before relaxing and in one cell of its face, in AlO, O at 0.3 Å, Mg₂Al₂O₄ at 1.6 Å, Al₂O₂ at 2.9 Å (the cut goes through a plane of Al₂O₂, and leaves it partly filled, with AlO)", "AlAs ends, before relaxing and in one cell of its face, in AlAs, AlAs at 2.0 Å"], "other_endings": [], "bonding": "shortest distance across 1.81 Å (Al–O, the film's atom first); contacts within 1.17 times their covalent radii and 0.7 Å of both atoms' shortest: Al–O 4.4 per nm² at 1.81–1.88 Å, As–Al 2.2 per nm² at 2.66 Å, As–Mg 2.2 per nm² at 2.91 Å", "structure": {"cell_A": [[5.7, 0.0, 0.0], [0.0, 8.062, 0.0], [0.0, 0.0, 51.2]], "symbols": "O Al O Mg Mg Al Al O O O O O O Al Al O O Mg Mg Al Al O O O O O O Al Al O O Mg Mg Al Al O O O O O O Al Al O O Mg Mg Al Al O O O O O O Al Al O O Mg Mg Al Al O O O O O O Al Al O O Mg Mg Al Al O O O O O O Al Al O O Mg Mg Al Al O O O O O Al O Al As Al As Al As Al As Al As Al As Al As Al As Al As Al As Al As Al As Al As Al As Al As Al As Al As Al As", "substrate_atoms": 98, "positions_from_the_learned_potential_A": [[3.7, 4.55, 6.83], [3.01, 3.0, 7.16], [2.93, 1.2, 7.03], [2.95, 5.98, 8.03], [5.48, 4.13, 8.08], [1.57, 0.89, 8.31], [4.17, 0.88, 8.45], [4.21, 2.74, 8.49], [4.38, 7.2, 8.35], [1.48, 2.97, 8.09], [1.4, 7.17, 8.24], [2.78, 1.15, 9.65], [0.07, 0.91, 9.37], [0.06, 6.99, 9.52], [2.87, 3.04, 9.8], [2.86, 4.9, 9.78], [0.0, 5.12, 9.75], [0.01, 1.99, 11.03], [2.85, 7.97, 11.14], [4.29, 5.06, 11.07], [1.42, 5.05, 11.06], [1.26, 6.92, 11.06], [1.56, 3.14, 11.09], [4.46, 6.94, 11.08], [4.14, 3.13, 11.14], [5.7, 5.15, 12.34], [2.85, 4.93, 12.34], [2.85, 3.02, 12.5], [5.7, 7.05, 12.5], [0.0, 0.9, 12.65], [2.85, 1.12, 12.65], [2.85, 6.05, 13.92], [5.7, 4.03, 13.92], [1.43, 1.01, 13.92], [4.28, 1.01, 13.92], [4.12, 2.91, 13.92], [4.43, 7.16, 13.92], [1.58, 2.91, 13.92], [1.27, 7.16, 13.92], [2.85, 1.12, 15.19], [5.7, 0.9, 15.19], [0.0, 7.05, 15.35], [2.85, 3.02, 15.35], [2.85, 4.93, 15.5], [5.7, 5.15, 15.5], [5.7, 2.02, 16.77], [2.85, 0.0, 16.77], [4.28, 5.04, 16.77], [1.43, 5.04, 16.77], [1.27, 6.95, 16.77], [1.58, 3.13, 16.77], [4.43, 6.95, 16.77], [4.12, 3.13, 16.77], [0.0, 5.15, 18.04], [2.85, 4.93, 18.04], [2.85, 3.02, 18.2], [0.0, 7.05, 18.2], [5.7, 0.9, 18.35], [2.85, 1.12, 18.35], [2.85, 6.05, 19.62], [0.0, 4.03, 19.62], [1.43, 1.01, 19.62], [4.28, 1.01, 19.62], [4.12, 2.91, 19.62], [4.43, 7.16, 19.62], [1.58, 2.91, 19.62], [1.27, 7.16, 19.62], [2.85, 1.12, 20.9], [0.0, 0.9, 20.9], [0.0, 7.05, 21.05], [2.85, 3.02, 21.05], [2.85, 4.93, 21.2], [0.0, 5.15, 21.2], [0.0, 2.03, 22.45], [2.85, 7.98, 22.41], [4.28, 5.05, 22.48], [1.42, 5.05, 22.48], [1.25, 6.93, 22.46], [1.58, 3.15, 22.44], [4.45, 6.93, 22.48], [4.13, 3.15, 22.46], [5.69, 5.11, 23.84], [2.86, 4.93, 23.76], [2.85, 3.07, 23.8], [5.7, 7.0, 23.99], [5.68, 1.0, 24.12], [2.87, 1.18, 23.9], [2.87, 6.08, 25.39], [5.66, 4.0, 25.51], [1.51, 0.95, 25.08], [4.17, 0.94, 25.15], [4.12, 2.83, 25.33], [4.36, 7.26, 25.22], [1.55, 2.88, 25.18], [1.4, 7.26, 25.11], [2.78, 1.14, 26.58], [2.74, 3.05, 26.53], [2.99, 4.77, 26.85], [1.78, 0.96, 43.7], [0.63, 2.97, 44.37], [5.07, 2.97, 42.26], [3.65, 0.95, 42.15], [2.19, 0.96, 40.16], [0.76, 2.98, 40.19], [5.06, 2.97, 38.18], [3.64, 0.96, 38.18], [2.21, 0.96, 36.18], [0.79, 2.97, 36.18], [5.06, 2.97, 34.18], [3.64, 0.96, 34.18], [2.22, 0.95, 32.17], [0.79, 2.96, 32.19], [5.04, 2.97, 30.2], [3.63, 0.95, 30.14], [2.01, 0.81, 28.27], [0.68, 3.01, 28.15], [1.78, 4.99, 43.7], [0.63, 7.0, 44.37], [5.07, 7.0, 42.26], [3.65, 4.99, 42.15], [2.19, 4.99, 40.16], [0.76, 7.01, 40.19], [5.06, 7.0, 38.18], [3.64, 4.99, 38.18], [2.21, 4.99, 36.18], [0.79, 7.0, 36.18], [5.06, 7.0, 34.18], [3.64, 4.99, 34.18], [2.19, 5.0, 32.21], [0.79, 7.02, 32.21], [5.1, 7.01, 30.18], [3.66, 5.0, 30.26], [2.1, 5.1, 28.39], [0.58, 6.95, 28.09]], "relaxed_positions_A": [[3.7, 4.55, 6.83], [3.01, 3.0, 7.16], [2.93, 1.2, 7.03], [2.95, 5.98, 8.03], [5.48, 4.13, 8.08], [1.57, 0.89, 8.31], [4.17, 0.88, 8.45], [4.21, 2.74, 8.49], [4.38, 7.2, 8.35], [1.48, 2.97, 8.09], [1.4, 7.17, 8.24], [2.78, 1.15, 9.65], [0.07, 0.91, 9.37], [0.06, 6.99, 9.52], [2.87, 3.04, 9.8], [2.86, 4.9, 9.78], [0.0, 5.12, 9.75], [0.01, 1.99, 11.03], [2.85, 7.97, 11.14], [4.29, 5.06, 11.07], [1.42, 5.05, 11.06], [1.26, 6.92, 11.06], [1.56, 3.14, 11.09], [4.46, 6.94, 11.08], [4.14, 3.13, 11.14], [5.7, 5.15, 12.34], [2.85, 4.93, 12.34], [2.85, 3.02, 12.5], [5.7, 7.05, 12.5], [0.0, 0.9, 12.65], [2.85, 1.12, 12.65], [2.85, 6.05, 13.92], [5.7, 4.03, 13.92], [1.43, 1.01, 13.92], [4.28, 1.01, 13.92], [4.12, 2.91, 13.92], [4.43, 7.16, 13.92], [1.58, 2.91, 13.92], [1.27, 7.16, 13.92], [2.85, 1.12, 15.19], [5.7, 0.9, 15.19], [0.0, 7.05, 15.35], [2.85, 3.02, 15.35], [2.85, 4.93, 15.5], [5.7, 5.15, 15.5], [5.7, 2.02, 16.77], [2.85, 0.0, 16.77], [4.28, 5.04, 16.77], [1.43, 5.04, 16.77], [1.27, 6.95, 16.77], [1.58, 3.13, 16.77], [4.43, 6.95, 16.77], [4.12, 3.13, 16.77], [0.0, 5.15, 18.04], [2.85, 4.93, 18.04], [2.85, 3.02, 18.2], [0.0, 7.05, 18.2], [5.7, 0.9, 18.35], [2.85, 1.12, 18.35], [2.85, 6.05, 19.62], [0.0, 4.03, 19.62], [1.43, 1.01, 19.62], [4.28, 1.01, 19.62], [4.12, 2.91, 19.62], [4.43, 7.16, 19.62], [1.58, 2.91, 19.62], [1.27, 7.16, 19.62], [2.85, 1.12, 20.9], [0.0, 0.9, 20.9], [0.0, 7.05, 21.05], [2.85, 3.02, 21.05], [2.85, 4.93, 21.2], [0.0, 5.15, 21.2], [0.0, 2.03, 22.47], [2.85, 7.99, 22.43], [4.28, 5.05, 22.48], [1.42, 5.05, 22.49], [1.25, 6.93, 22.46], [1.58, 3.15, 22.44], [4.45, 6.93, 22.48], [4.13, 3.15, 22.46], [5.7, 5.11, 23.83], [2.86, 4.93, 23.77], [2.86, 3.07, 23.81], [5.7, 7.0, 24.0], [5.69, 0.99, 24.13], [2.87, 1.18, 23.91], [2.88, 6.08, 25.42], [5.67, 4.0, 25.52], [1.51, 0.95, 25.1], [4.18, 0.94, 25.17], [4.12, 2.83, 25.32], [4.36, 7.26, 25.22], [1.55, 2.88, 25.18], [1.41, 7.25, 25.12], [2.79, 1.14, 26.6], [2.75, 3.04, 26.53], [2.97, 4.75, 26.88], [1.76, 0.95, 43.73], [0.61, 2.96, 44.41], [5.05, 2.96, 42.3], [3.63, 0.95, 42.19], [2.17, 0.95, 40.19], [0.74, 2.97, 40.23], [5.04, 2.96, 38.22], [3.62, 0.95, 38.22], [2.18, 0.95, 36.22], [0.77, 2.96, 36.22], [5.04, 2.96, 34.22], [3.62, 0.95, 34.22], [2.2, 0.94, 32.2], [0.77, 2.95, 32.22], [5.02, 2.96, 30.24], [3.61, 0.94, 30.16], [2.01, 0.8, 28.28], [0.65, 2.97, 28.16], [1.76, 4.98, 43.73], [0.61, 6.99, 44.41], [5.05, 6.99, 42.3], [3.63, 4.98, 42.19], [2.17, 4.98, 40.19], [0.74, 7.0, 40.23], [5.04, 6.99, 38.22], [3.62, 4.98, 38.22], [2.18, 4.98, 36.22], [0.77, 6.99, 36.22], [5.04, 6.99, 34.22], [3.62, 4.98, 34.22], [2.18, 4.98, 32.24], [0.76, 7.0, 32.23], [5.08, 6.99, 30.2], [3.63, 4.99, 30.27], [2.07, 5.08, 28.4], [0.56, 6.94, 28.08]], "largest_force_eV_per_A": 0.065}, "notes_on_the_results": {"warnings": ["MgAl₂O₄'s bare levels, and so the dipole, are those of its partly filled plane, and may be far from a real surface's. So may the line-up, where the crystals hardly bond."]}, "run_times": ["structure search with the learned potential PET-MAD and D3 (134 atoms): 398 s on 16 vCPUs (Intel Xeon).", "r²SCAN+rVV10 potentials and edges of a bulk crystal in our DFT code, 2 runs (2 to 14 atoms): 4 s each on 16 vCPUs (AMD EPYC).", "HSE06 band edges of a bulk crystal in our DFT code, 2 runs (2 to 14 atoms): 6 to 11 s each on 16 vCPUs (AMD EPYC, Intel Xeon).", "r²SCAN+rVV10 relaxation of a slab in our DFT code, 3 runs (36 to 134 atoms): 54 to 213 s each on 16 vCPUs (AMD EPYC).", "r²SCAN+rVV10 single point of a slab in our DFT code, 3 runs (36 to 134 atoms): 26 to 172 s each on 16 vCPUs (AMD EPYC)."]}